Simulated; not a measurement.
{"material": "Cmc2₁ Si₂N₂O(110) on R-3m RbLuS₂(10-14)", "family": "junctions of semiconductors and insulators", "design": {"substrate": "RbLuS2", "film": "Si2N2O", "fit": 1}, "method": "One abrupt interface between two stoichiometric slabs in vacuum, at 0 K, with the film strained to the substrate. Indices are on the axes of each space group's standard setting. Each crystal was relaxed beforehand in r²SCAN+rVV10 in VASP. The learned potential PET-MAD ranked its faces and endings, and with D3 chose the arrangement, and but for magnetic metals and some other magnets set the film's thinning and inner displacements and each slab's far face, which DFT holds as they are. r²SCAN+rVV10 in our DFT code (PAW, 480 eV, dipole correction) relaxed up to 6 Å on each side of the interface, and the same atoms of each slab alone, for up to three pairs of endings. The values are those of the pair with the highest work of separation less the cost of its two cuts, which is the potential's less what the bare slabs gain in DFT. Band edges are those of the unstrained bulk crystals in HSE06, plus any spin–orbit shift from r²SCAN in VASP, lined up by the atoms' potentials in each slab's middle, and followed to the interface along any field there.", "check_against_measurements": {"summary": "The valence offsets were compared with published measurements on 103 pairs, whatever face was measured, and the conduction offsets on 40, many of them derived from measured gaps. They were 0.91 and 0.93 eV off (root mean square). Half of the valence offsets were within 0.38 eV, but 19 missed by over 1 eV, and the worst by 3.9 eV. Sorted afterwards, those with a face that is said to be made neutral by a partly filled plane, or with a warning of a field, did no better than predicting no change, and those with a gap of over 6 eV were about 1.2 eV off. The work and the dipole are unchecked. About a fifth of the library was added after this comparison: most of its magnets, ordered alloys and semimetals, every crystal of over 24 atoms, and those with Pr, Nd or a noble gas.", "properties": {"valence offset": {"bar": "missed, with a mean error in a change of 0.92 eV, against a bar of 0.35 and 1.76 for predicting no change", "least_change_taken_as_resolved": "0.95 eV"}, "conduction offset": {"bar": "missed, with a mean error in a change of 0.70 eV, against a bar of 0.35 and 1.42 for predicting no change", "least_change_taken_as_resolved": "0.95 eV"}}}, "known_limit": "Where our DFT code holds a lanthanide's 4f shell in the core, it uses pslibrary's PAW files with an added f projector. That projector was set by agreement with VASP, so a repeat in VASP isn't wholly independent.", "warnings": ["The 4f electrons of Lu are held in the core, as for a trivalent atom, by pslibrary's PAW files with an added f projector that was set by agreement with VASP.", "Nothing tests how far the two crystals would react in time, or whether this interface could be grown. Other faces, endings or oxygen contents can give very different values."], "caution": "Some of these results are doubtful; see the notes after them.", "substrate": {"formula": "RbLuS2", "space_group": "R-3m", "lattice_lengths_A": [3.949, 3.949, 22.801], "face": "(10-14)", "cells_in_the_ending": 1, "outer_planes_before_relaxing": "RbLuS, S at 0.5 Å, RbLuS at 3.1 Å", "on_the_relaxed_bare_face": "each element's outermost atom lies at a depth of 0.0 Å for Rb, 0.1 Å for S and 0.5 Å for Lu", "hse06_gap_eV": 3.23, "r2scan_rvv10_gap_without_spin_orbit_coupling_eV": 2.69, "spin_orbit_coupling_included": true, "bare_ionisation_energy_eV": 5.09, "bare_electron_affinity_eV": 1.85}, "film": {"formula": "Si2N2O", "space_group": "Cmc2_1", "lattice_lengths_A": [8.874, 5.489, 4.849], "face": "(110)", "cells_in_the_ending": 1, "outer_planes_before_relaxing": "SiN, O at 0.6 Å, N at 1.2 Å, Si₂ at 1.6 Å", "on_the_relaxed_bare_face": "each element's outermost atom lies at a depth of 0.0 Å for N, 0.4 Å for Si and 0.6 Å for O", "note": "The lattice lengths are the unstrained crystal's, and the bare levels the strained film's.", "hse06_gap_eV": 6.65, "r2scan_rvv10_gap_without_spin_orbit_coupling_eV": 5.54, "spin_orbit_coupling_included": false, "bare_ionisation_energy_eV": 7.97, "bare_electron_affinity_eV": 1.32}, "fit": "4 cells of Si₂N₂O(110) on 3 of RbLuS₂(10-14), with [001] along [3-2-1-1], in 105.0 Å² and 244 atoms; the film is strained by +3.7% and +0.1% in the plane and −1.7% along its normal", "values": {"valence_offset_eV": -1.12, "conduction_offset_eV": 2.3, "work_of_separation_J_per_m2": 1.09, "shortest_distance_across_A": 2.18, "interface_dipole_eV": 1.76, "alignment": "straddling (type I), with the lower conduction edge in RbLuS₂ and the higher valence edge in RbLuS₂"}, "standard_errors": {}, "definitions": {"valence_offset_eV": "The film's valence edge less the substrate's.", "conduction_offset_eV": "The film's conduction edge less the substrate's.", "work_of_separation_J_per_m2": "The energy to part the interface into two relaxed slabs, with the film still strained.", "shortest_distance_across_A": "The shortest distance between an atom of the substrate and one of the film.", "interface_dipole_eV": "How far joining raises the film's levels against the substrate's, from where a common vacuum level puts them."}, "search": ["the learned potential PET-MAD, with D3's dispersion, relaxed 32 placings, and has a work of separation of 1.07 J/m² for this one", "RbLuS₂ ends, before relaxing and in one cell of its face, in RbLuS, S at 0.5 Å, RbLuS at 3.1 Å", "Si₂N₂O ends, before relaxing and in one cell of its face, in SiN, O at 0.6 Å, N at 1.2 Å, Si₂ at 1.6 Å"], "other_endings": [], "bonding": "shortest distance across 2.18 Å (Si–S, the film's atom first); contacts within 1.17 times their covalent radii and 0.7 Å of both atoms' shortest: Si–S 2.9 per nm² at 2.18–2.27 Å, N–Lu 1.9 per nm² at 2.24–2.26 Å, O–Lu 1.0 per nm² at 2.80 Å, N–Rb 4.8 per nm² at 2.89–3.10 Å, O–Rb 1.0 per nm² at 3.02 Å, Si–Rb 2.9 per nm² at 3.14–3.60 Å", "structure": {"cell_A": [[3.949, 8.863, 0.0], [-11.846, 0.0, 0.0], [0.0, 0.0, 50.4]], "symbols": "S Rb Lu S S Rb Lu S S Rb Lu S S Rb Lu S S Rb Lu S S Rb Lu S S Rb Lu S S Rb Lu S S Rb Lu S S Rb Lu S S Rb Lu S S Rb Lu S S Rb Lu S S Rb Lu S S Rb Lu S S Rb Lu S S Rb Lu S S Rb Lu S S Rb Lu S S Rb Lu S S Rb Lu S N Si O N Si Si N O Si N N Si O N Si Si N O Si N N Si O N Si Si N O Si N N Si O N Si Si N O Si N N Si O N Si Si N O Si N N Si O N Si Si N O Si N N Si O N Si Si N O Si N N Si O N Si Si N O Si N N Si O N Si Si N O Si N N Si O N Si Si N O Si N N Si O N Si Si N O Si N N Si O N Si Si N O Si N N Si O N Si Si N O Si N N Si O N Si Si N O Si N N Si O N Si Si N O Si N N Si O N Si Si N O Si N", "substrate_atoms": 84, "positions_from_the_learned_potential_A": [[-5.92, 0.9, 6.77], [-3.94, 7.06, 6.71], [-3.95, 2.58, 7.24], [-5.92, 4.45, 7.21], [-3.95, 2.66, 9.81], [-5.92, 0.02, 9.9], [-5.92, 4.53, 9.91], [-7.9, 6.33, 10.13], [-5.92, 4.44, 12.62], [-3.95, 1.83, 12.86], [-3.95, 6.26, 12.86], [-5.92, 8.08, 13.1], [-3.95, 6.19, 15.56], [-5.92, 3.59, 15.79], [-5.92, 8.02, 15.79], [-7.9, 0.98, 16.03], [-5.92, 7.95, 18.49], [-3.95, 5.34, 18.73], [-3.95, 0.91, 18.73], [-5.92, 2.74, 18.96], [-3.95, 0.83, 21.44], [-5.88, 7.14, 21.62], [-5.87, 2.65, 21.6], [-7.87, 4.45, 21.92], [-5.69, 2.74, 24.74], [-8.06, 0.26, 24.96], [-7.83, 4.38, 24.55], [-6.19, 6.3, 24.61], [-1.97, 0.9, 6.77], [0.01, 7.06, 6.71], [0.0, 2.58, 7.24], [-1.97, 4.45, 7.21], [0.0, 2.66, 9.81], [-1.97, 0.02, 9.9], [-1.97, 4.53, 9.91], [-3.95, 6.33, 10.13], [-1.97, 4.44, 12.62], [-0.0, 1.83, 12.86], [-0.0, 6.26, 12.86], [-1.97, 8.08, 13.1], [-0.0, 6.19, 15.56], [-1.97, 3.59, 15.79], [-1.97, 8.02, 15.79], [-3.95, 0.98, 16.03], [-1.97, 7.95, 18.49], [-0.0, 5.34, 18.73], [-0.0, 0.91, 18.73], [-1.97, 2.74, 18.96], [-0.04, 0.83, 21.38], [-1.98, 7.15, 21.72], [-2.02, 2.7, 21.69], [-3.99, 4.52, 21.87], [-2.17, 2.64, 24.35], [0.16, 8.63, 25.47], [-4.04, 4.78, 24.66], [-2.27, 6.68, 24.84], [-9.87, 0.9, 6.77], [-7.89, 7.06, 6.71], [-7.9, 2.58, 7.24], [1.98, 4.45, 7.21], [-7.9, 2.66, 9.81], [-9.87, 0.02, 9.9], [1.97, 4.53, 9.91], [0.0, 6.33, 10.13], [1.97, 4.44, 12.62], [-7.9, 1.83, 12.86], [-7.9, 6.26, 12.86], [1.97, 8.08, 13.1], [-7.9, 6.19, 15.56], [-9.87, 3.59, 15.79], [1.97, 8.02, 15.79], [0.0, 0.98, 16.03], [1.97, 7.95, 18.49], [-7.9, 5.34, 18.73], [-7.9, 0.91, 18.73], [-9.87, 2.74, 18.96], [-7.85, 0.86, 21.43], [1.95, 7.08, 21.77], [-9.88, 2.64, 21.62], [-0.02, 4.49, 21.94], [-9.83, 2.47, 24.18], [3.82, 8.84, 24.42], [-0.02, 3.95, 24.63], [1.83, 5.81, 25.04], [-4.17, 8.16, 43.69], [-7.87, 0.81, 43.24], [-9.02, 1.93, 43.13], [-6.38, 1.18, 42.56], [-5.92, 2.84, 42.3], [-10.27, 2.1, 42.04], [-2.27, 7.3, 41.74], [-4.95, 7.9, 41.13], [-8.42, 3.93, 40.67], [-9.49, 2.58, 40.59], [-10.23, 0.25, 39.13], [-9.93, 1.94, 39.04], [-6.3, 0.56, 38.53], [-8.55, 2.15, 37.99], [-8.1, 3.78, 37.66], [-7.51, 0.86, 37.47], [-4.48, 8.3, 37.13], [-11.11, 0.07, 36.61], [-5.69, 2.7, 36.08], [-6.75, 1.35, 36.0], [-3.54, 7.89, 34.54], [-7.19, 0.72, 34.46], [-8.5, 1.55, 33.94], [-5.82, 0.92, 33.4], [-5.37, 2.56, 33.07], [-9.72, 1.85, 32.88], [-10.63, 0.42, 32.54], [-4.43, 7.7, 32.02], [-7.9, 3.69, 31.47], [-8.96, 2.33, 31.38], [-5.69, 8.83, 29.92], [-9.36, 1.69, 29.82], [-5.9, 0.21, 29.54], [-8.01, 1.86, 28.74], [-7.58, 3.5, 28.41], [-6.92, 0.52, 28.27], [-3.89, 7.94, 27.81], [-6.52, 8.82, 27.45], [-5.26, 2.31, 26.92], [-6.06, 0.89, 26.93], [-1.21, 1.51, 43.69], [-0.96, 3.03, 43.24], [-2.11, 4.15, 43.13], [0.53, 3.4, 42.56], [0.99, 5.05, 42.3], [-3.36, 4.32, 42.04], [-11.15, 0.65, 41.74], [-1.98, 1.25, 41.13], [-1.51, 6.14, 40.67], [-2.58, 4.79, 40.59], [-3.32, 2.47, 39.13], [-3.02, 4.16, 39.04], [0.61, 2.77, 38.53], [-1.64, 4.37, 37.99], [-1.19, 6.0, 37.66], [-0.6, 3.08, 37.47], [-1.51, 1.65, 37.13], [-4.2, 2.28, 36.61], [1.22, 4.92, 36.08], [0.16, 3.56, 36.0], [-0.57, 1.24, 34.54], [-0.28, 2.93, 34.46], [-1.59, 3.76, 33.94], [1.09, 3.14, 33.4], [1.54, 4.77, 33.07], [-2.81, 4.07, 32.88], [-3.72, 2.64, 32.54], [-1.47, 1.06, 32.02], [-0.98, 5.91, 31.53], [-2.04, 4.56, 31.43], [-2.82, 2.25, 29.95], [-2.51, 3.94, 29.9], [-10.65, 2.53, 29.23], [-1.11, 4.17, 28.89], [-0.57, 5.77, 28.61], [-0.04, 2.97, 28.24], [-0.97, 1.52, 28.02], [-3.65, 2.13, 27.33], [1.73, 4.78, 26.95], [0.55, 3.59, 26.78], [-6.15, 3.73, 43.69], [-5.9, 5.24, 43.24], [-7.05, 6.36, 43.13], [-4.4, 5.61, 42.56], [-3.94, 7.27, 42.3], [-8.3, 6.54, 42.04], [-4.24, 2.87, 41.74], [-6.92, 3.46, 41.13], [-6.45, 8.36, 40.67], [-7.52, 7.01, 40.59], [-8.26, 4.68, 39.13], [-7.95, 6.37, 39.04], [-4.32, 4.99, 38.53], [-6.58, 6.58, 37.99], [-6.13, 8.22, 37.66], [-5.54, 5.29, 37.47], [-6.45, 3.86, 37.13], [-9.14, 4.5, 36.61], [-3.72, 7.14, 36.08], [-4.77, 5.78, 36.0], [-5.51, 3.46, 34.54], [-5.22, 5.15, 34.46], [-6.53, 5.98, 33.94], [-3.85, 5.36, 33.4], [-3.4, 6.99, 33.07], [-7.74, 6.28, 32.88], [-8.65, 4.85, 32.54], [-6.41, 3.27, 32.02], [-5.91, 8.12, 31.49], [-6.94, 6.74, 31.4], [-7.74, 4.43, 29.89], [-7.38, 6.12, 29.85], [-3.88, 4.7, 29.44], [-6.04, 6.31, 28.74], [-5.48, 7.91, 28.46], [-4.96, 4.99, 28.22], [-5.94, 3.6, 27.86], [-8.55, 4.24, 27.22], [-3.01, 6.65, 26.92], [-4.01, 5.31, 26.86], [0.76, 5.94, 43.69], [1.01, 7.46, 43.24], [-0.14, 8.58, 43.13], [2.51, 7.83, 42.56], [-0.98, 0.62, 42.3], [-1.39, 8.75, 42.04], [-9.18, 5.08, 41.74], [-0.01, 5.68, 41.13], [-3.49, 1.71, 40.67], [-4.56, 0.36, 40.59], [-1.35, 6.9, 39.13], [-1.04, 8.59, 39.04], [2.59, 7.21, 38.53], [0.33, 8.8, 37.99], [-3.17, 1.57, 37.66], [1.37, 7.51, 37.47], [0.46, 6.08, 37.13], [-2.23, 6.71, 36.61], [-0.76, 0.49, 36.08], [2.14, 8.0, 36.0], [1.4, 5.67, 34.54], [1.69, 7.37, 34.46], [0.38, 8.2, 33.94], [3.06, 7.57, 33.4], [-0.44, 0.34, 33.07], [-0.83, 8.5, 32.88], [-1.74, 7.07, 32.54], [0.5, 5.49, 32.02], [-2.96, 1.49, 31.5], [-4.0, 0.14, 31.43], [-0.74, 6.67, 30.03], [-0.54, 8.36, 29.92], [-8.69, 7.06, 29.46], [0.81, 8.62, 28.81], [-2.69, 1.4, 28.47], [1.93, 7.34, 28.36], [1.09, 5.87, 28.12], [-1.52, 6.57, 27.56], [-0.21, 0.1, 27.56], [2.73, 7.86, 26.98]], "relaxed_positions_A": [[-5.92, 0.9, 6.77], [-3.94, 7.06, 6.71], [-3.95, 2.58, 7.24], [-5.92, 4.45, 7.21], [-3.95, 2.66, 9.81], [-5.92, 0.02, 9.9], [-5.92, 4.53, 9.91], [-7.9, 6.33, 10.13], [-5.92, 4.44, 12.62], [-3.95, 1.83, 12.86], [-3.95, 6.26, 12.86], [-5.92, 8.08, 13.1], [-3.95, 6.19, 15.56], [-5.92, 3.59, 15.79], [-5.92, 8.02, 15.79], [-7.9, 0.98, 16.03], [-5.92, 7.95, 18.49], [-3.95, 5.34, 18.73], [-3.95, 0.91, 18.73], [-5.92, 2.74, 18.96], [-3.96, 0.84, 21.45], [-5.88, 7.15, 21.63], [-5.87, 2.65, 21.56], [-7.86, 4.43, 21.93], [-5.71, 2.74, 24.75], [-8.05, 0.27, 24.97], [-7.84, 4.38, 24.54], [-6.19, 6.3, 24.63], [-1.97, 0.9, 6.77], [0.01, 7.06, 6.71], [0.0, 2.58, 7.24], [-1.97, 4.45, 7.21], [0.0, 2.66, 9.81], [-1.97, 0.02, 9.9], [-1.97, 4.53, 9.91], [-3.95, 6.33, 10.13], [-1.97, 4.44, 12.62], [0.0, 1.83, 12.86], [0.0, 6.26, 12.86], [-1.97, 8.08, 13.1], [0.0, 6.19, 15.56], [-1.97, 3.59, 15.79], [-1.97, 8.02, 15.79], [-3.95, 0.98, 16.03], [-1.97, 7.95, 18.49], [0.0, 5.34, 18.73], [0.0, 0.91, 18.73], [-1.97, 2.74, 18.96], [-0.04, 0.85, 21.38], [-1.98, 7.15, 21.71], [-2.03, 2.7, 21.68], [-3.99, 4.52, 21.89], [-2.18, 2.65, 24.35], [0.17, 8.65, 25.46], [-4.05, 4.77, 24.67], [-2.27, 6.67, 24.84], [-9.87, 0.9, 6.77], [-7.89, 7.06, 6.71], [-7.9, 2.58, 7.24], [1.98, 4.45, 7.21], [-7.9, 2.66, 9.81], [-9.87, 0.02, 9.9], [1.97, 4.53, 9.91], [0.0, 6.33, 10.13], [1.97, 4.44, 12.62], [-7.9, 1.83, 12.86], [-7.9, 6.26, 12.86], [1.97, 8.08, 13.1], [-7.9, 6.19, 15.56], [-9.87, 3.59, 15.79], [1.97, 8.02, 15.79], [0.0, 0.98, 16.03], [1.97, 7.95, 18.49], [-7.9, 5.34, 18.73], [-7.9, 0.91, 18.73], [-9.87, 2.74, 18.96], [-7.85, 0.87, 21.43], [1.94, 7.09, 21.76], [-9.88, 2.64, 21.61], [-0.02, 4.48, 21.94], [-9.83, 2.48, 24.18], [3.8, 8.83, 24.42], [-0.02, 3.96, 24.63], [1.84, 5.81, 25.04], [-4.17, 8.16, 43.7], [-7.87, 0.81, 43.25], [-9.01, 1.93, 43.14], [-6.37, 1.18, 42.57], [-5.91, 2.83, 42.31], [-10.27, 2.1, 42.06], [-2.26, 7.3, 41.75], [-4.94, 7.89, 41.14], [-8.41, 3.92, 40.68], [-9.49, 2.57, 40.6], [-10.23, 0.25, 39.14], [-9.92, 1.94, 39.05], [-6.29, 0.56, 38.54], [-8.55, 2.15, 38.0], [-8.1, 3.78, 37.67], [-7.51, 0.86, 37.48], [-4.47, 8.29, 37.14], [-11.11, 0.06, 36.62], [-5.69, 2.7, 36.09], [-6.74, 1.35, 36.01], [-3.53, 7.89, 34.55], [-7.18, 0.72, 34.47], [-8.5, 1.55, 33.95], [-5.81, 0.92, 33.41], [-5.36, 2.56, 33.08], [-9.71, 1.85, 32.89], [-10.62, 0.42, 32.55], [-4.43, 7.7, 32.03], [-7.89, 3.69, 31.47], [-8.96, 2.33, 31.39], [-5.69, 8.83, 29.93], [-9.37, 1.69, 29.83], [-5.91, 0.21, 29.56], [-8.02, 1.86, 28.75], [-7.57, 3.51, 28.42], [-6.92, 0.52, 28.29], [-3.89, 7.95, 27.82], [-6.52, 8.82, 27.45], [-5.26, 2.31, 26.93], [-6.04, 0.88, 26.95], [-1.21, 1.51, 43.7], [-0.96, 3.03, 43.25], [-2.1, 4.14, 43.14], [0.54, 3.4, 42.57], [1.0, 5.05, 42.31], [-3.36, 4.32, 42.06], [-11.14, 0.65, 41.75], [-1.98, 1.25, 41.14], [-1.5, 6.14, 40.68], [-2.58, 4.79, 40.6], [-3.32, 2.47, 39.14], [-3.01, 4.15, 39.05], [0.62, 2.77, 38.54], [-1.64, 4.36, 38.0], [-1.19, 6.0, 37.67], [-0.6, 3.07, 37.48], [-1.51, 1.65, 37.14], [-4.2, 2.28, 36.62], [1.22, 4.92, 36.09], [0.17, 3.56, 36.01], [-0.57, 1.24, 34.55], [-0.27, 2.93, 34.47], [-1.59, 3.76, 33.95], [1.1, 3.14, 33.41], [1.54, 4.77, 33.08], [-2.8, 4.06, 32.89], [-3.71, 2.64, 32.55], [-1.46, 1.05, 32.03], [-0.98, 5.9, 31.53], [-2.04, 4.56, 31.43], [-2.81, 2.25, 29.96], [-2.51, 3.95, 29.9], [-10.65, 2.53, 29.24], [-1.11, 4.17, 28.89], [-0.57, 5.77, 28.6], [-0.04, 2.97, 28.23], [-0.98, 1.52, 28.01], [-3.65, 2.13, 27.34], [1.73, 4.78, 26.95], [0.55, 3.59, 26.77], [-6.14, 3.72, 43.7], [-5.89, 5.24, 43.25], [-7.04, 6.36, 43.14], [-4.4, 5.61, 42.57], [-3.94, 7.27, 42.31], [-8.29, 6.53, 42.06], [-4.23, 2.87, 41.75], [-6.91, 3.46, 41.14], [-6.44, 8.36, 40.68], [-7.51, 7.01, 40.6], [-8.25, 4.68, 39.14], [-7.95, 6.37, 39.05], [-4.32, 4.99, 38.54], [-6.57, 6.58, 38.0], [-6.12, 8.21, 37.67], [-5.53, 5.29, 37.48], [-6.44, 3.86, 37.14], [-9.13, 4.5, 36.62], [-3.71, 7.13, 36.09], [-4.77, 5.78, 36.01], [-5.5, 3.46, 34.55], [-5.21, 5.15, 34.47], [-6.52, 5.98, 33.95], [-3.84, 5.35, 33.41], [-3.39, 6.99, 33.08], [-7.74, 6.28, 32.89], [-8.65, 4.85, 32.55], [-6.4, 3.27, 32.03], [-5.91, 8.11, 31.49], [-6.94, 6.74, 31.41], [-7.74, 4.43, 29.9], [-7.38, 6.12, 29.86], [-3.88, 4.71, 29.44], [-6.04, 6.31, 28.74], [-5.49, 7.91, 28.46], [-4.95, 4.99, 28.22], [-5.94, 3.6, 27.87], [-8.55, 4.23, 27.24], [-3.01, 6.66, 26.92], [-4.01, 5.32, 26.86], [0.77, 5.94, 43.7], [1.02, 7.46, 43.25], [-0.13, 8.58, 43.14], [2.51, 7.83, 42.57], [-0.97, 0.62, 42.31], [-1.38, 8.75, 42.06], [-9.17, 5.08, 41.75], [-0.0, 5.68, 41.14], [-3.48, 1.71, 40.68], [-4.55, 0.36, 40.6], [-1.34, 6.9, 39.14], [-1.04, 8.59, 39.05], [2.59, 7.2, 38.54], [0.34, 8.8, 38.0], [-3.16, 1.57, 37.67], [1.38, 7.51, 37.48], [0.47, 6.08, 37.14], [-2.22, 6.71, 36.62], [-0.75, 0.49, 36.09], [2.14, 7.99, 36.01], [1.41, 5.67, 34.55], [1.7, 7.36, 34.47], [0.39, 8.19, 33.95], [3.07, 7.57, 33.41], [-0.43, 0.34, 33.08], [-0.83, 8.5, 32.89], [-1.74, 7.07, 32.55], [0.51, 5.49, 32.03], [-2.95, 1.48, 31.5], [-4.0, 0.13, 31.44], [-0.74, 6.67, 30.04], [-0.54, 8.36, 29.92], [-8.69, 7.05, 29.47], [0.8, 8.62, 28.82], [-2.69, 1.4, 28.48], [1.93, 7.33, 28.37], [1.09, 5.87, 28.12], [-1.52, 6.58, 27.57], [-0.22, 0.1, 27.55], [2.73, 7.84, 26.98]], "largest_force_eV_per_A": 0.057}, "notes_on_the_results": {"warnings": ["The crystals have begun to react or mix, and the values include that. These atoms have lost at least half of their shortest bonds to their own crystal, and are bonded to the other: 1 S of RbLuS₂ (from Lu to Si)."]}, "run_times": ["structure search with the learned potential PET-MAD and D3 (244 atoms): 629 s on 16 vCPUs (AMD EPYC).", "r²SCAN+rVV10 potentials and edges of a bulk crystal in our DFT code (4 atoms): 9 s on 16 vCPUs (AMD EPYC).", "HSE06 band edges of a bulk crystal in our DFT code (4 atoms): 22 s on 16 vCPUs (AMD EPYC).", "r²SCAN+rVV10 potentials and edges of a bulk crystal in our DFT code (10 atoms): 12 s on 16 vCPUs (AMD EPYC).", "HSE06 band edges of a bulk crystal in our DFT code (10 atoms): 7 s on 16 vCPUs (AMD EPYC).", "r²SCAN+rVV10 relaxation of a slab in our DFT code, 2 runs (84 to 244 atoms): 226 to 942 s each on 16 vCPUs (AMD EPYC).", "r²SCAN+rVV10 single point of a slab in our DFT code, 2 runs (84 to 244 atoms): 211 to 1,840 s each on 16 vCPUs (AMD EPYC).", "r²SCAN+rVV10 relaxation of a slab in our DFT code (160 atoms): 92 s on 16 vCPUs (AMD EPYC).", "r²SCAN+rVV10 single point of a slab in our DFT code (160 atoms): 82 s on 16 vCPUs (AMD EPYC)."]}